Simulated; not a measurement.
{"series": "The (21-31) twin boundary in WC type crystals", "what_changes": "the crystal", "about": "These values are gathered from the members' own records, and the series may have further members that aren't given here. A pair of members is compared in the methods that have both. The methods disagree on it if two put it in opposite orders, each by more than any stated margin, and it's otherwise too close to tell if one is within that margin. Signs are counted likewise. A percentage is null where the mean size is within the margin. Agreement between methods doesn't show that they're right.", "quantities": [{"quantity": "the boundary's energy, in J/m²", "methods_and_checks": ["DFT at 0 K in the DFT code, on the lowest form that a search with potentials found, but for any that was set aside. r²SCAN relaxed it, and PBEsol and RPBE are single points, scaled to their own bulk volumes. The boundary has the crystal's own composition. The parted faces keep the boundary's repeat, with no larger reconstruction, and may keep part of the boundary. A larger repeat or a further search may find a weaker cut. Our energies of conducting compounds' boundaries have no lab check, as we found no usable measurement."], "members": [{"member": "MoP", "note": "On average its cut runs about 3 Å to one side of the boundary's plane, so one face may keep most or all of the boundary.", "r²SCAN": 1.571, "PBEsol": 1.573, "RPBE": 1.418}, {"member": "TaN", "r²SCAN": 2.895, "PBEsol": 2.937, "RPBE": 2.483}, {"member": "WC", "r²SCAN": 3.71, "PBEsol": 3.751, "RPBE": 3.395}], "agreement": {"margin": 0.02, "all methods": {"on_each_member's_sign": {"agree": 3, "disagree": 0}, "on_each_pair's_order": {"agree": 3, "disagree": 0}}, "PBEsol against r²SCAN": {"on_each_member's_sign": {"agree": 3, "disagree": 0}, "on_each_pair's_order": {"agree": 3, "disagree": 0}, "mean_difference": 0.0283, "mean_absolute_difference_as_percent_of_the_mean_size": 1.0, "mean_absolute_difference_in_changes_between_members_as_percent_of_their_mean_size": 1.9}, "RPBE against r²SCAN": {"on_each_member's_sign": {"agree": 3, "disagree": 0}, "on_each_pair's_order": {"agree": 3, "disagree": 0}, "mean_difference": -0.293, "mean_absolute_difference_as_percent_of_the_mean_size": 10.8, "mean_absolute_difference_in_changes_between_members_as_percent_of_their_mean_size": 12.1}}}, {"quantity": "the work of separation, in J/m²", "methods_and_checks": ["DFT at 0 K in the DFT code, on the lowest form that a search with potentials found, but for any that was set aside. r²SCAN relaxed it, and PBEsol and RPBE are single points, scaled to their own bulk volumes. The boundary has the crystal's own composition. The parted faces keep the boundary's repeat, with no larger reconstruction, and may keep part of the boundary. A larger repeat or a further search may find a weaker cut. Our energies of conducting compounds' boundaries have no lab check, as we found no usable measurement."], "members": [{"member": "MoP", "note": "On average its cut runs about 3 Å to one side of the boundary's plane, so one face may keep most or all of the boundary.", "r²SCAN": 3.2, "PBEsol": 3.63, "RPBE": 2.6}, {"member": "TaN", "r²SCAN": 3.83, "PBEsol": 4.0, "RPBE": 3.1}, {"member": "WC", "r²SCAN": 4.94, "PBEsol": 5.28, "RPBE": 4.18}], "agreement": {"margin": 0.04, "all methods": {"on_each_member's_sign": {"agree": 3, "disagree": 0}, "on_each_pair's_order": {"agree": 3, "disagree": 0}}, "PBEsol against r²SCAN": {"on_each_member's_sign": {"agree": 3, "disagree": 0}, "on_each_pair's_order": {"agree": 3, "disagree": 0}, "mean_difference": 0.313, "mean_absolute_difference_as_percent_of_the_mean_size": 7.9, "mean_absolute_difference_in_changes_between_members_as_percent_of_their_mean_size": 14.9}, "RPBE against r²SCAN": {"on_each_member's_sign": {"agree": 3, "disagree": 0}, "on_each_pair's_order": {"agree": 3, "disagree": 0}, "mean_difference": -0.697, "mean_absolute_difference_as_percent_of_the_mean_size": 17.5, "mean_absolute_difference_in_changes_between_members_as_percent_of_their_mean_size": 9.2}}}, {"quantity": "the excess volume, in Å³/Å²", "methods_and_checks": ["DFT at 0 K in the DFT code, on the lowest form that a search with potentials found, but for any that was set aside. r²SCAN relaxed it, and PBEsol and RPBE are single points, scaled to their own bulk volumes. The boundary has the crystal's own composition. The parted faces keep the boundary's repeat, with no larger reconstruction, and may keep part of the boundary. A larger repeat or a further search may find a weaker cut. Our energies of conducting compounds' boundaries have no lab check, as we found no usable measurement."], "members": [{"member": "MoP", "note": "On average its cut runs about 3 Å to one side of the boundary's plane, so one face may keep most or all of the boundary.", "r²SCAN": 0.29}, {"member": "TaN", "r²SCAN": 0.5}, {"member": "WC", "r²SCAN": 0.34}]}]}